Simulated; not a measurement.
{"formula": "InTa4Te6Se2", "space_group": "Imm2", "property": "band gap", "method": {"name": "HSE06, without phonons or spin–orbit coupling", "program": "dft", "known_error": "We have no test on such magnets, and in our tests on 44 magnetic insulators of 3d metals HSE06 missed the measured gap by 0.7 eV on average."}, "notes": ["The least direct gap is taken within one spin.", "Spin–orbit coupling, which is left out, may narrow this gap.", "In our tests on 257 tellurides, it took 0.2 eV off the gap in the median, and up to 0.6.", "An atomic sphere holds only a third to three quarters of a 4d or 5d ion's spin.", "Coordinates of k are in the reciprocal axes of the conventional cell.", "The remaining notes are on the crystal's structure and ground state.", "r²SCAN+rVV10 can choose the wrong magnetic order, or give one to a crystal that really has none."], "caution": "Some of these results are doubtful; see the notes after them.", "structure": {"cell": {"a": 7.798, "b": 8.037, "c": 11.073}, "sites": [["In", "2a", 0, 0, 0], ["Ta", "4c", 0.1852, 0, 0.4184], ["Ta", "4d", 0, 0.2093, 0.6088], ["Te", "4c", 0.266, 0, 0.6599], ["Te", "4c", 0.2745, 0, 0.1526], ["Te", "4d", 0, 0.2884, 0.8739], ["Se", "4d", 0, 0.2589, 0.3846]], "relaxed_in": "r²SCAN+rVV10", "starting_structure": "a guess, made by putting other elements into another crystal's structure, and relaxing or resizing it with learned potentials"}, "values": {"band_gap_eV": 0.7, "gap_type": "indirect", "valence_top_at": "zone-boundary point k = (0.5, 0, 0.5)", "conduction_bottom_at": "zone-boundary point k = (0, 0, 1)", "least_direct_gap_eV": 0.75, "least_direct_gap_at": "zone-boundary point k = (0, 0, 1)", "band_gap_with_spin_orbit_eV": null, "sizes_of_the_largest_moments_within_atomic_spheres_μB": {"Ta": 0.19}}, "ground_state": {"method": "r²SCAN+rVV10", "program": "dft", "energy_above_hull_meV_per_atom": 4, "band_gap_eV": 0.3, "band_gap_with_spin_orbit_eV": 0.27, "magnetic_order": "ferromagnetic", "kind_of_order_is_decided_in_this_method": false}, "notes_on_the_results": {"notes": ["Both edges belong to the majority spin.", "HSE06 can hold up moments and open a false gap in a compound of a 4d or 5d metal that is really a metal, as many ruthenates and molybdates are.", "HSE06 with spin–orbit coupling isn't set up here for magnets. The change that the coupling makes in r²SCAN+rVV10 would leave a gap of 0.67 eV, but what it does to this partly filled shell there needn't hold in HSE06.", "The remaining notes are on the crystal's structure and ground state.", "The magnetic order is undecided, since the lowest states are too close to rank with confidence.", "The gap depends on the order: in r²SCAN+rVV10 and on the same k-points, another state, with opposed spins and no net moment, has a gap that is 0.06 eV wider."]}, "run_times": {"this_property": ["HSE06 single point with band energies, 2 runs (13 atoms, 3×3×3 k-mesh, spin-polarised): 80 s (bands at 4 k-points) and 1.7 min (bands at 8 k-points) on 16 vCPUs (AMD EPYC).", "PBEsol+U single point, 2 runs (13 atoms, 2×2×2 k-mesh, spin-polarised): 24 to 96 s each on 4 vCPUs (AMD EPYC).", "HSE06 single point (13 atoms, 3×3×3 k-mesh, spin-polarised): 53 s on 16 vCPUs (AMD EPYC).", "Together these used 71 vCPU-minutes."]}}